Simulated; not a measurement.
{"material": "P-3m1 Bi₄GeTe₇(0001) on I4/mmm Ba₄As₂O(001)", "family": "junctions of semiconductors and insulators", "design": {"substrate": "Ba4As2O", "film": "Bi4GeTe7", "fit": 1}, "method": "Our DFT code. r²SCAN+rVV10 with PAW at 480 eV and a dipole correction, on two stoichiometric slabs that meet at one interface, in vacuum. A metal's slab is about 12 Å thick, and another's about 18 to 22 Å, or less in the densest crystals. The learned potential PET-MAD, with D3, thins the strained film, relaxes each slab's far face, and searches the placings of a few stored endings. It moves a magnetic metal, and some other magnets, only as a whole, and those thin as a usual metal does. For up to three pairs of endings, DFT then relaxes up to 6 Å on each side of the interface, with the rest of the film rigid, and the same atoms of each slab alone. The values are those of the pair with the highest work of separation less the cost of its two cuts, which is the potential's less what the bare slabs gain in DFT. Band edges are the unstrained bulk crystals' in HSE06, plus spin–orbit shifts from r²SCAN in VASP where an element is as heavy as Cu (in a magnet, only with Se, Br, Te or I). They are lined up by the atoms' potentials in each slab's middle, and followed to the interface along any field there. Where a metal's carriers enter r²SCAN's own bands, they are read just behind the relaxed atoms. The crystals were relaxed once beforehand in VASP's r²SCAN+rVV10, and PET-MAD ranked their faces.", "check_against_measurements": {"summary": "The valence offsets were compared with published measurements on 103 pairs, whatever face was measured, and the conduction offsets on 40, many of them derived from measured gaps. They were 0.91 and 0.93 eV off (root mean square). Half of the valence offsets were within 0.38 eV, but 19 missed by over 1 eV, and the worst by 3.9 eV. Sorted afterwards, those with a face that is said to be made neutral by a partly filled plane, or with a warning of a field, did no better than predicting no change, and those with a gap of over 6 eV were about 1.2 eV off. The work and the dipole are unchecked. About a fifth of the library was added after this comparison: most of its magnets, ordered alloys and semimetals, every crystal of over 24 atoms, and those with Pr, Nd or a noble gas.", "properties": {"valence offset": {"bar": "missed, with a mean error in a change of 0.92 eV, against a bar of 0.35 and 1.76 for predicting no change", "least_change_taken_as_resolved": "0.95 eV"}, "conduction offset": {"bar": "missed, with a mean error in a change of 0.70 eV, against a bar of 0.35 and 1.42 for predicting no change", "least_change_taken_as_resolved": "0.95 eV"}}}, "known_limit": "Our DFT code often warns that a k-mesh, which is shifted off Γ, lacks the crystal's symmetry. For 107 bulk crystals with that warning, the HSE06 gaps were within 0.1 eV of VASP's. Its effect on the slabs is untested.", "no_result": "The band edges of bulk Bi₄GeTe₇ couldn't be calculated, so no DFT was run on the interface. The electrons did not reach self-consistency.", "run_times": ["structure search with the learned potential PET-MAD and D3 (123 atoms): 175 s on 16 vCPUs (AMD EPYC).", "r²SCAN+rVV10 potentials and edges of a bulk crystal in our DFT code, 2 runs (7 to 12 atoms): 6 to 7 s each on 16 vCPUs (AMD EPYC).", "HSE06 band edges of a bulk crystal in our DFT code, 2 runs (7 to 12 atoms): 10 to 29 s each on 16 vCPUs (AMD EPYC)."]}